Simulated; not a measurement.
{"material": "Fm-3m ZrN(100) on I4/mmm CaO₂(001)", "family": "metals on semiconductors and insulators", "design": {"substrate": "CaO2", "film": "ZrN", "fit": 1}, "method": "One abrupt interface between two stoichiometric slabs in vacuum, at 0 K, with the film strained to the substrate. Indices are on the axes of each space group's standard setting. Each crystal was relaxed beforehand in r²SCAN+rVV10 in VASP. The learned potential PET-MAD ranked its faces and endings, and with D3 chose the arrangement, and but for magnetic metals and some other magnets set the film's thinning and inner displacements and each slab's far face, which DFT holds as they are. r²SCAN+rVV10 in our DFT code (PAW, 480 eV, dipole correction) relaxed up to 6 Å on each side of the interface, and the same atoms of each slab alone, for up to three pairs of endings. The values are those of the pair with the highest work of separation less the cost of its two cuts, which is the potential's less what the bare slabs gain in DFT. Band edges are those of the unstrained bulk crystals in HSE06, plus any spin–orbit shift from r²SCAN in VASP, lined up by the atoms' potentials in each slab's middle, and followed to the interface along any field there.", "check_against_measurements": {"summary": "The barriers were compared with published measurements on 249 pairs, whatever face was measured and with a pair's two barriers related by its measured gap, and were 0.45 eV off for electrons and 0.53 for holes (root mean square), with the largest misses on wide gaps. Their differences between two substrates under one metal beat predicting none, though for electrons only narrowly without the gaps of over 5 eV, but those between two metals on one substrate didn't: they were 0.44 eV off against 0.38, though 70% of those measured at 0.2 eV or more had the right sign. The works were compared with those of 62 pairs, mostly from liquid drops on ceramics or glass and then raised by 28% (the median by which the solid metals' calculated surface energies exceed their liquids' measured surface tensions), and were 0.76 J/m² too high on average, most of all on nitrides, SiC and diamond, and their differences were worse than predicting none (1.04 against 0.54 J/m²). The dipole is unchecked. Where two metals' barriers were calculated to differ by 0.65 eV or more, the measured difference was typically a third of that, so a ranking of metals is the calculation's, and may not hold in real contacts. The 25 electron barriers that were calculated at 0.6 eV or less, with 1.5 eV or more for holes, were 0.5 eV too low on average. About a fifth of the library was added after this comparison: most of its magnets, ordered alloys and semimetals, every crystal of over 24 atoms, and those with Pr, Nd or a noble gas. Eleven electron barriers with those metals, seven of them Cr's, were then 0.77 eV off, or 0.43 without Cr on BN, which was 2.2 eV too low. Three more were stopped unfinished.", "properties": {"electron barrier": {"bar": "missed, with an error in a change of substrate of 0.63 eV, against a bar of 0.40 and 1.31 for predicting no change", "least_change_taken_as_resolved": "0.65 eV"}, "hole barrier": {"bar": "missed, with an error in a change of substrate of 0.80 eV, against a bar of 0.40 and 1.71 for predicting no change", "least_change_taken_as_resolved": "0.8 eV"}}, "failed": {"a barrier's change between two metals on one substrate": "an error of 0.44 eV, against a bar of 0.40 and 0.38 for predicting no change", "work of separation": "an error in a change of 1.04 J/m², against a bar of 0.45 and 0.54 for predicting no change"}}, "known_limit": "Against measurements of liquid metals on crystals with a gap, this method's works of separation did worse than predicting no change. They are those of ideal, clean faces, and can be many times the measured ones, above all on diamond, SiC and nitrides. Our DFT code often warns that a k-mesh, which is shifted off Γ, lacks the crystal's symmetry. For 107 bulk crystals with that warning, the HSE06 gaps were within 0.1 eV of VASP's. Its effect on the slabs is untested.", "warnings": ["Nothing tests how far the two crystals would react in time, or whether this interface could be grown. Other faces, endings or oxygen contents can give very different values."], "caution": "Some of these results are doubtful; see the notes after them.", "substrate": {"formula": "CaO2", "space_group": "I4/mmm", "lattice_lengths_A": [3.273, 3.273, 6.634], "face": "(001)", "cells_in_the_ending": 1, "outer_planes_before_relaxing": "O, Ca at 0.8 Å, O at 1.5 Å", "on_the_relaxed_bare_face": "each element's outermost atom lies at a depth of 0.0 Å for O and 0.8 Å for Ca", "hse06_gap_eV": 5.11, "r2scan_rvv10_gap_without_spin_orbit_coupling_eV": 3.51, "spin_orbit_coupling_included": false, "bare_ionisation_energy_eV": 6.44, "bare_electron_affinity_eV": 1.33}, "film": {"formula": "ZrN", "space_group": "Fm-3m", "lattice_lengths_A": [4.58, 4.58, 4.58], "face": "(100)", "cells_in_the_ending": 1, "outer_planes_before_relaxing": "ZrN, ZrN at 2.3 Å", "on_the_relaxed_bare_face": "each element's outermost atom lies at a depth of 0.0 Å for N and 0.2 Å for Zr", "note": "The lattice lengths are the unstrained crystal's, and the bare levels the strained film's.", "bare_work_function_eV": 2.21}, "fit": "1 cell of ZrN(100) on 1 of CaO₂(001), with [01-1] along [100], in 10.7 Å² and 30 atoms; the film is strained by +1.1% and +1.1% in the plane and −0.1% along its normal", "values": {"electron_barrier_eV": 4.43, "hole_barrier_eV": 0.68, "work_of_separation_J_per_m2": 5.56, "shortest_distance_across_A": 1.96, "interface_dipole_eV": -3.56}, "standard_errors": {}, "definitions": {"electron_barrier_eV": "The substrate's conduction edge less the Fermi level.", "hole_barrier_eV": "The Fermi level less the substrate's valence edge.", "work_of_separation_J_per_m2": "The energy to part the interface into two relaxed slabs, with the film still strained.", "shortest_distance_across_A": "The shortest distance between an atom of the substrate and one of the film.", "interface_dipole_eV": "How far joining raises the film's levels against the substrate's, from where a common vacuum level puts them."}, "search": ["the learned potential PET-MAD, with D3's dispersion, relaxed 32 placings, and has a work of separation of 5.45 J/m² for this one", "CaO₂ ends, before relaxing and in one cell of its face, in O, Ca at 0.8 Å, O at 1.5 Å", "ZrN ends, before relaxing and in one cell of its face, in ZrN, ZrN at 2.3 Å"], "other_endings": [], "bonding": "shortest distance across 1.96 Å (Zr–O, the film's atom first); contacts within 1.17 times their covalent radii and 0.7 Å of both atoms' shortest: Zr–O 18.7 per nm² at 1.96 Å", "structure": {"cell_A": [[3.273, 0.0, 0.0], [0.0, 3.273, 0.0], [0.0, 0.0, 48.0]], "symbols": "O Ca O O Ca O O Ca O O Ca O O Ca O O Ca O Zr N Zr N Zr N Zr N Zr N Zr N", "substrate_atoms": 18, "positions_from_the_learned_potential_A": [[3.27, 3.26, 7.41], [1.63, 1.63, 8.23], [3.27, 3.27, 8.91], [1.62, 1.64, 10.77], [3.26, 0.0, 11.53], [1.64, 1.64, 12.26], [0.0, 0.0, 14.08], [1.64, 1.64, 14.83], [0.0, 0.0, 15.58], [1.64, 1.64, 17.4], [0.0, 0.0, 18.15], [1.64, 1.64, 18.9], [0.0, 0.0, 20.71], [1.63, 1.79, 21.63], [3.27, 0.21, 22.17], [1.63, 1.76, 24.25], [3.27, 0.12, 24.45], [0.01, 0.13, 26.9], [1.65, 1.77, 40.4], [0.01, 0.13, 40.59], [0.01, 0.13, 38.23], [1.65, 1.77, 38.26], [1.65, 1.77, 35.96], [0.01, 0.13, 35.96], [0.01, 0.13, 33.67], [1.65, 1.77, 33.67], [1.64, 1.77, 31.24], [0.01, 0.13, 31.45], [3.27, 1.77, 27.99], [1.64, 1.77, 29.16]], "relaxed_positions_A": [[3.27, 3.26, 7.41], [1.63, 1.63, 8.23], [3.27, 3.27, 8.91], [1.62, 1.64, 10.77], [3.26, 0.0, 11.53], [1.64, 1.64, 12.26], [0.0, 0.0, 14.08], [1.64, 1.64, 14.83], [0.0, 0.0, 15.58], [1.64, 1.64, 17.4], [0.0, 0.0, 18.15], [1.64, 1.64, 18.9], [0.0, 0.0, 20.71], [1.63, 1.72, 21.55], [3.27, 0.13, 22.18], [1.63, 1.73, 24.32], [3.27, 0.09, 24.46], [0.0, 0.1, 26.88], [1.64, 1.76, 40.39], [0.01, 0.12, 40.58], [0.0, 0.12, 38.22], [1.64, 1.76, 38.25], [1.64, 1.76, 35.95], [0.0, 0.12, 35.95], [0.0, 0.12, 33.66], [1.64, 1.76, 33.66], [1.64, 1.76, 31.21], [0.0, 0.12, 31.45], [3.28, 1.74, 27.96], [1.64, 1.75, 29.15]], "largest_force_eV_per_A": 0.02}, "notes_on_the_results": {"warnings": ["The slab of CaO₂ carries a field, by which its levels are put 0.28 eV higher at the interface than in its middle. The values are less sure for that.", "The joined cell has rearranged, moving an atom of O in CaO₂ by 2.6 Å and an atom of Zr in ZrN by 2.0 Å, and another search could end elsewhere.", "The crystals have begun to react or mix, and the values include that. These atoms have lost at least half of their shortest bonds to their own crystal, and are bonded to the other: 1 O of CaO₂ (from O to Zr) and 1 Zr of ZrN (from N to O)."]}, "run_times": ["structure search with the learned potential PET-MAD and D3 (30 atoms): 71 s on 16 vCPUs (Intel Xeon).", "r²SCAN+rVV10 potentials and edges of a bulk crystal in our DFT code (3 atoms): 4 s on 16 vCPUs (AMD EPYC).", "HSE06 band edges of a bulk crystal in our DFT code (3 atoms): 6 s on 16 vCPUs (AMD EPYC).", "r²SCAN+rVV10 relaxation of a slab in our DFT code, 3 runs (12 to 30 atoms): 28 to 183 s each on 16 vCPUs (AMD EPYC, Intel Xeon).", "r²SCAN+rVV10 single point of a slab in our DFT code, 3 runs (12 to 30 atoms): 13 to 77 s each on 16 vCPUs (AMD EPYC, Intel Xeon)."]}